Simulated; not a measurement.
{"property": "segregation of a dopant, solute or vacancy to a planar fault", "host": "Al", "host_structure": "fcc", "fault": "top of the slip by 1/6[1 1 -2] on (1 1 1)", "guest": "Ca on a site of Al", "series": ["Guests on sites of Al at the top of the slip by 1/6[1 1 -2] on (1 1 1) in fcc Al"], "definition": "A segregation energy is that of the cell with the guest at a site, less that with it at the reference, 10.4 Å from the fault's middle. A negative one means that the fault binds the guest. The crystal has slipped by 0.62 of the vector, where its energy is highest, so a negative one lowers the barrier to slip.", "method": "r²SCAN, with plane waves and PAW, in a fixed periodic cell of 120 sites, in which the faults lie 23 Å apart and the guest 9.8 Å from its images. The learned potential PET-MAD, which knows no charge, relaxed 15 starts, with the guest or its neighbours pushed off each site. r²SCAN relaxed every atom, from each ideal site, keeping each start's symmetry, with each atomic plane's centre held sideways. The plane waves faded out smoothly about a cutoff of 300 eV, with Gaussian smearing of 0.2 eV, and energies are taken to zero width. It was relaxed on 4×4×2 k-points, and its energy is on 10×10×3. The DFT code's search for lower electronic states ran on each final structure, on the coarser mesh, and included magnetic ones. PBEsol and RPBE repeated the main sites as single points on r²SCAN's structures, at 300 and 300 eV. The structures were scaled by 1.005 for PBEsol and 1.018 for RPBE, which brings the pure host to that functional's own volume. There is no spin–orbit coupling, and no vibration or temperature. Neighbours are listed out to 3.45 Å, or to 1.22 times the nearest one's distance if that is more.", "known_errors": "These segregation energies haven't been checked against measurements. Wider or longer cells, or denser k-meshes, moved the energies of ten substitutional solutes in nonmagnetic elemental metals by 0.005 eV (5%) on average, and at most by 0.02. Larger cells weren't tried in compounds. A search with three times the starts and no symmetry changed one of 13 cases drawn at random, none of them an interstitial, by over 0.01 eV. That was Ni in TiN, by 0.06, which can leave its site in several directions. A metal's expansion is an estimate, corrected by the finer mesh's stress and a guessed stiffness, and can differ by 0.05 Å from its relaxed structure's.", "segregation_energy_on_the_site_nearest_the_fault's_middle_eV": {"r2SCAN": -0.331, "PBEsol": -0.268, "RPBE": -0.275}, "agreement": "The methods agree on the sign. They span 0.063, or 22% of their mean size.", "sites": [{"height_ang": -1.19, "segregation_energy_eV": {"r2SCAN": -0.331, "PBEsol": -0.268, "RPBE": -0.275}, "r2SCAN": {"without_the_guest": {"neighbours_ang": "2 Al at 2.783, 6 Al at 2.825, 3 Al at 2.832, 1 Al at 3.283"}, "neighbours_ang": "2 Al at 2.895, 2 Al at 2.915, 2 Al at 2.947, 2 Al at 2.954, 2 Al at 2.998, 1 Al at 3.002, 1 Al at 3.181, 1 Al at 3.397", "move_off_the_site_ang": 0.11, "segregation_on_the_coarser_mesh_eV": -0.323}}, {"height_ang": -3.51, "segregation_energy_eV": {"r2SCAN": -0.117, "PBEsol": -0.083, "RPBE": -0.081}, "r2SCAN": {"without_the_guest": {"neighbours_ang": "9 Al at 2.824, 3 Al at 2.832"}, "neighbours_ang": "4 Al at 2.920, 5 Al at 2.930, 1 Al at 2.964, 2 Al at 2.971", "move_off_the_site_ang": 0.07, "segregation_on_the_coarser_mesh_eV": -0.126}}, {"height_ang": -5.82, "segregation_energy_eV": {"r2SCAN": 0.04}, "r2SCAN": {"without_the_guest": {"neighbours_ang": "12 Al at 2.825"}, "neighbours_ang": "6 Al at 2.922, 6 Al at 2.939", "move_off_the_site_ang": 0.0, "segregation_on_the_coarser_mesh_eV": 0.013}}, {"height_ang": -8.12, "segregation_energy_eV": {"r2SCAN": 0.001}, "r2SCAN": {"without_the_guest": {"neighbours_ang": "12 Al at 2.826"}, "neighbours_ang": "6 Al at 2.921, 6 Al at 2.937", "move_off_the_site_ang": 0.0, "segregation_on_the_coarser_mesh_eV": -0.001}}, {"height_ang": -10.43, "role": "the reference", "stands_at_eV": 0.0, "r2SCAN": {"without_the_guest": {"neighbours_ang": "12 Al at 2.826"}, "neighbours_ang": "6 Al at 2.921, 6 Al at 2.937", "move_off_the_site_ang": 0.0}}], "change_in_the_fault's_energy_for_each_percent_of_those_sites_mJ_per_m2": {"about": "It's an estimate for dilute guests spread at random, with no segregation. One part sums the energies on the 6 atomic planes of Al nearest the fault, and is uncertain by about 0.7, from the reference alone. The other is from the fault's own stress, as each per cent changes the lattice by +0.356%, taken as alike along all axes.", "r2SCAN": -19.1, "its_parts": {"from_the_sites": -18.9, "from_the_lattice": -0.2}}, "relaxation_volume_at_the_reference_from_the_cell's_pressure_r2SCAN_ang3": 17.1, "clean_fault_r2SCAN": {"energy_mJ_per_m2": 218, "expansion_along_the_normal_ang": 0.09, "volume_for_each_site_ang3": 16.02}, "perfect_crystal_r2SCAN": {"space_group": "Fm-3m (225)", "unstrained_cell_to_which_the_indices_refer": {"a_ang": 3.995, "b_ang": 3.995, "c_ang": 3.995, "alpha": 90.0, "beta": 90.0, "gamma": 90.0}, "bulk_modulus_at_fixed_shape_and_sites_GPa": 92}, "structures_r2SCAN": {"about": "The atoms are those nearest the guest, in Å from it, with z along the fault's normal.", "cell_ang": [[8.475, -4.893, 0.0], [0.0, 9.786, 0.0], [-0.537, 1.321, 23.177]], "at_a_height_of_-1.19_ang": ["Ca 0.000 0.000 0.000", "Al -0.577 1.417 2.457", "Al 0.939 -1.210 2.457", "Al 1.487 -2.506 -0.075", "Al -1.424 2.542 -0.076", "Al -1.498 -2.535 -0.127", "Al -2.944 -0.030 -0.129", "Al 1.456 2.567 -0.140", "Al 2.951 -0.022 -0.140", "Al 1.447 -0.832 -2.489", "Al 0.004 1.669 -2.490", "Al -1.444 -0.833 -2.497", "Al -1.924 -1.112 2.276", "Al 2.227 1.286 2.219", "Al -2.798 1.625 -2.422", "Al 0.008 -3.237 -2.421", "Al 2.809 1.623 -2.445", "Al -3.349 1.331 2.294", "Al -0.522 -3.566 2.295", "Al 0.878 3.791 2.304", "Al 3.721 -1.135 2.305", "Al -0.535 -0.310 4.671", "Al 0.006 -4.864 -0.111", "Al -4.208 2.437 -0.112", "Al 4.215 2.433 -0.156", "Al -1.960 3.817 2.325", "Al 2.324 -3.606 2.327", "Al 2.844 -3.264 -2.453", "Al -1.405 4.094 -2.454", "Al -2.838 -3.275 -2.473"], "at_the_reference": ["Ca 0.000 0.000 0.000", "Al -1.461 -2.529 0.006", "Al 1.461 -2.529 0.005", "Al -2.921 0.000 0.004", "Al -1.459 2.531 0.004", "Al 1.461 2.530 0.002", "Al 2.922 0.001 0.004", "Al 1.461 -0.843 -2.403", "Al -1.461 -0.843 -2.404", "Al 0.001 1.688 -2.403", "Al 0.000 -1.685 2.407", "Al -1.459 0.843 2.406", "Al 1.460 0.843 2.407", "Al 0.000 -3.242 -2.312", "Al -2.807 1.622 -2.314", "Al 2.809 1.622 -2.314", "Al -2.807 -1.621 2.319", "Al 0.001 3.243 2.318", "Al 2.808 -1.622 2.320", "Al -4.237 -2.446 0.004", "Al 0.001 -4.892 0.005", "Al -4.237 2.447 0.004", "Al -2.843 -3.275 -2.334", "Al -1.415 4.100 -2.336", "Al 2.844 -3.274 -2.335", "Al 4.259 -0.825 -2.336", "Al 1.416 -4.099 2.342", "Al -2.843 3.275 2.341", "Al 2.844 3.276 2.340", "Al -4.258 0.825 2.341"]}, "run_times": ["r²SCAN relaxation of the perfect crystal, in the DFT code (1 atoms): 9 s on 8 vCPUs (AMD EPYC).", "r²SCAN single points of the perfect crystal, in the DFT code (10 atoms): 59 s on 8 vCPUs (AMD EPYC).", "r²SCAN relaxations and single points along a slip, in the DFT code, 2 runs (10 atoms): 62 to 598 s each on 16 vCPUs (AMD EPYC).", "a search of a guest's sites and forms on the learned potential PET-MAD (120 atoms): 40 s on 16 vCPUs (Intel Xeon).", "r²SCAN runs of the wide cell without a guest, in the DFT code, 2 runs (120 atoms): 155 to 200 s each on 16 vCPUs (AMD EPYC, Intel Xeon 6975P-C).", "r²SCAN relaxation and single point of a guest at one site, in the DFT code, 5 runs (120 atoms): 459 to 1,465 s each on 16 vCPUs (AMD EPYC, Intel Xeon, Intel Xeon 6975P-C).", "PBEsol search for the perfect crystal's volume, in the DFT code (1 atoms): 4 s on 8 vCPUs (AMD EPYC).", "PBEsol single points on r²SCAN's structures, in the DFT code, 3 runs (120 atoms): 393 to 726 s each on 16 vCPUs (Intel Xeon, Intel Xeon 6975P-C).", "RPBE search for the perfect crystal's volume, in the DFT code (1 atoms): 5 s on 8 vCPUs (AMD EPYC).", "RPBE single points on r²SCAN's structures, in the DFT code, 3 runs (120 atoms): 235 to 466 s each on 16 vCPUs (AMD EPYC, AMD EPYC 9755, Intel Xeon)."]}